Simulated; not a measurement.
{"formula": "Pd4AuSe8", "space_group": "F-43m", "property": "plasma frequency and Fermi velocity", "method": {"name": "r²SCAN", "program": "The DFT code and BoltzTraP2 26.3.1", "known_error": "In our tests on 28 metals, its plasma frequencies missed the measured ones by 13% in the median and were mostly too high, most of all in the magnets Fe and FeSn, at 1.7 and 2.6 times the measured."}, "notes": ["BoltzTraP2 interpolated the bands from 35 irreducible k-points. The sums over the Fermi surface are at 300 K, without spin–orbit coupling. The plasma frequency is Drude's, unscreened. All electrons are taken to have one mean free path λ, which isn't calculated. Correlations that make electrons heavier are left out."], "structure": {"cell": {"a": 10.588}, "sites": [["Au", "4a", 0, 0, 0], ["Pd", "16e", 0.3779, 0.3779, 0.3779], ["Se", "16e", 0.1387, 0.1387, 0.1387], ["Se", "16e", 0.6145, 0.6145, 0.6145]], "relaxed_in": "r²SCAN", "starting_structure": "a guess, made by putting other elements into a known structure and scaling its cell"}, "values": {"plasma_frequency_eV": 2.27, "rms_fermi_velocity_1e5_m_per_s": 3.1, "resistivity_times_mean_free_path_1e-16_ohm_m2": 32.2}, "ground_state": {"method": "r²SCAN", "program": "dft", "energy_above_hull_meV_per_atom": 49, "magnetic_order": "none"}, "notes_on_the_results": {"notes": ["On their own k-mesh, these sums have 0.47 states per eV and atom at the Fermi level."]}, "run_times": {"this_property": ["r²SCAN single point with band energies, 2 runs (13 atoms, 6×6×6 k-mesh): 28 s (bands at 20 k-points) and 32 s (bands at 35 k-points) on 4 vCPUs.", "r²SCAN single point with band energies (13 atoms, 6×6×6 k-mesh, bands at 320 k-points): 58 s on 16 vCPUs (AMD EPYC).", "BoltzTraP2, band interpolation and Boltzmann transport, 2 runs (13 atoms, 7 bands): 3 s (35 irreducible k-points) and 4 s (20 irreducible k-points) on 4 vCPUs (AMD EPYC).", "Together these used 20 vCPU-minutes."]}}